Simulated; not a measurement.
{"formula": "Nb7Au", "space_group": "P4/mmm", "property": "orbital make-up of the electronic states", "method": {"name": "r²SCAN, with Löwdin's projections of the states", "program": "our DFT code", "known_error": "In our tests on 61 crystals, our DFT code and VASP agreed within 0.05 eV on a centre and 1 point on a share nine times in ten, but another choice of orbitals often changes a share by 10 to 60% of itself, and typically moves a centre by 0.1 eV, or by 0.3 for an early metal's d and 0.7 for a metal's p."}, "notes": ["Our DFT code projects the states on free atoms' orbitals, made orthogonal by Löwdin's method, and our own script averages over energy, so counts and shares are approximate.", "A shell's centre is the mean energy of the middle 80% of its filled states, over all its element's atoms, and its marks are the means around their 10% and 90% points. Its count includes its share of the bonds, so a formally empty shell has one too.", "Energies are from the Fermi level, and states are counted down to −12 eV, or −17 for Nb 4d. A shell may have gaps between its marks, so its centre is a mean and needn't be a level. Weight in a distant band can pull a mark far out, and the centre too.", "Densities of states are of both spins, and are converged to about 5%, except beside narrow peaks and in dips. Those at the Fermi level are averaged over about 0.1 eV, so beside a steep edge they take in its tail.", "The rest of the states lies in shells that aren't named, such as most elements' outer s, or in no orbital, as between the atoms. Most metals' empty p shells aren't projected on, so their neighbours' counts and shares take in part of that weight.", "These states are calculated without spin–orbit coupling, which would split Au 5d."], "structure": {"cell": {"a": 6.519, "c": 3.371}, "sites": [["Nb", "1a", 0, 0, 0], ["Nb", "2f", 0, 0.5, 0], ["Nb", "4k", 0.2443, 0.2443, 0.5], ["Au", "1c", 0.5, 0.5, 0]], "relaxed_in": "r²SCAN", "starting_structure": "a guess, made by putting other elements into another crystal's structure, and relaxing or resizing it with learned potentials"}, "values": {"filled_shells": {"Nb 4d": {"electrons_per_atom": 4.2, "centre_eV": -1.87, "lower_mark_eV": -3.9, "upper_mark_eV": -0.5}, "Au 5d": {"electrons_per_atom": 9.4, "centre_eV": -5.53, "lower_mark_eV": -5.9, "upper_mark_eV": -3.8}}, "states_at_the_fermi_level_per_eV_per_atom": 0.84, "mean_states_per_eV_per_atom_in_ranges_from_the_fermi_level": {"−1.5 to 0 eV": 1.13, "−0.3 to 0 eV": 0.8, "0 to 0.3 eV": 0.84, "0 to 1.5 eV": 0.76}, "shares_at_the_fermi_level_percent": {"Nb 4d": 84, "Au 5d": 3, "the rest": 14}, "states_at_the_fermi_level_per_eV_per_atom_of_its_element": {"Nb 4d": 0.81, "Au 5d": 0.18}}, "ground_state": {"method": "r²SCAN", "program": "our DFT code", "energy_above_hull_meV_per_atom": 0, "magnetic_order": "none"}, "notes_on_the_results": {"notes": ["Within 1.5 eV of the Fermi level the density of states, per eV and atom and averaged over about 0.1 eV, is highest (1.66) at the lower end of that range. Within 1.5 eV of the Fermi level it is lowest (0.48) at +0.85 eV."]}, "run_times": {"this_property": ["Our DFT code, r²SCAN single point with density of states (8 atoms, 396 k-points, 1,900-point k-mesh for the density of states): 12 s on 16 vCPUs (AMD EPYC)."]}}